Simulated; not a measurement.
{"series": "Adsorption of Zr(NEtMe)4 on H-ended (100) faces", "what_changes": "the semiconductor", "about": "These values are gathered from the members' own records, and the series may have further members that aren't given here. A pair of members is compared in the methods that have both. The methods disagree on it if two put it in opposite orders, each by more than any stated margin, and it's otherwise too close to tell if one is within that margin. Signs are counted likewise. A percentage is null where the mean size is within the margin. Agreement between methods doesn't show that they're right.", "quantities": [{"quantity": "adsorption energy, in eV", "methods_and_checks": ["Plane-wave PAW DFT, with one adsorbate in a periodic slab's cell. A learned potential proposed the poses, r²SCAN+rVV10 relaxed the best, and the other functionals took its lowest structure, which they relaxed again on metals and left as it was elsewhere, so another form may be lower in them. Each value is for the lowest structure found in which the adsorbate stays whole, counted from the clean slab and the free adsorbate, and is negative for binding. A member that reacted in every start, or in effect in its lowest structure, is missing. Reactions weren't searched for and no barrier was calculated, so a member with no remark on a lower product may be only metastable too. Members can also differ in their cell, as each one's coverage shows, and unlike surfaces in their slab's thickness and in how fully they're ended."], "members": [{"member": "Si(100)-(2×1), with one H on each dimer atom", "note": "0.4 per nm²; no bond to the surface; its class is unchecked against measurements. ", "r²SCAN+rVV10": -0.71, "rev-vdW-DF2": -0.67, "RPBE-D3": -0.64, "HSE06-D3": -0.86, "ωB97M-V": -0.88}, {"member": "Si₀.₅Ge₀.₅(100)-(2×1), with one H on each dimer atom", "note": "0.4 per nm²; no bond to the surface; its class is unchecked against measurements. ", "r²SCAN+rVV10": -0.75, "rev-vdW-DF2": -0.69, "RPBE-D3": -0.69, "HSE06-D3": -0.93, "ωB97M-V": -0.92}, {"member": "Ge(100)-(2×1), with one H on each dimer atom", "note": "0.4 per nm²; no bond to the surface; its class is unchecked against measurements", "r²SCAN+rVV10": -0.74, "rev-vdW-DF2": -0.64, "RPBE-D3": -0.68, "HSE06-D3": -0.92, "ωB97M-V": -0.87}], "agreement": {"margin": 0.05, "all methods": {"on_each_member's_sign": {"agree": 3, "disagree": 0}, "on_each_pair's_order": {"agree": 0, "disagree": 0, "too_close_to_tell": 3}}, "rev-vdW-DF2 against r²SCAN+rVV10": {"on_each_member's_sign": {"agree": 3, "disagree": 0}, "on_each_pair's_order": {"agree": 0, "disagree": 0, "too_close_to_tell": 3}, "mean_difference": 0.0667, "mean_absolute_difference_as_percent_of_the_mean_size": 9.1, "mean_absolute_difference_in_changes_between_members_as_percent_of_their_mean_size": null}, "RPBE-D3 against r²SCAN+rVV10": {"on_each_member's_sign": {"agree": 3, "disagree": 0}, "on_each_pair's_order": {"agree": 0, "disagree": 0, "too_close_to_tell": 3}, "mean_difference": 0.0633, "mean_absolute_difference_as_percent_of_the_mean_size": 8.6, "mean_absolute_difference_in_changes_between_members_as_percent_of_their_mean_size": null}, "HSE06-D3 against r²SCAN+rVV10": {"on_each_member's_sign": {"agree": 3, "disagree": 0}, "on_each_pair's_order": {"agree": 0, "disagree": 0, "too_close_to_tell": 3}, "mean_difference": -0.17, "mean_absolute_difference_as_percent_of_the_mean_size": 23.2, "mean_absolute_difference_in_changes_between_members_as_percent_of_their_mean_size": null}, "ωB97M-V against r²SCAN+rVV10": {"on_each_member's_sign": {"agree": 3, "disagree": 0}, "on_each_pair's_order": {"agree": 0, "disagree": 0, "too_close_to_tell": 3}, "mean_difference": -0.157, "mean_absolute_difference_as_percent_of_the_mean_size": 21.4, "mean_absolute_difference_in_changes_between_members_as_percent_of_their_mean_size": null}}}]}